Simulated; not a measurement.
{"material": "F-43m InSb(110) on P31c Ge₃N₄(10-10)", "family": "junctions of semiconductors and insulators", "design": {"substrate": "Ge3N4", "film": "InSb", "fit": 1}, "method": "One abrupt interface between two stoichiometric slabs in vacuum, at 0 K, with the film strained to the substrate. Indices are on the axes of each space group's standard setting. Each crystal was relaxed beforehand in r²SCAN+rVV10 in VASP. The learned potential PET-MAD ranked its faces and endings, and with D3 chose the arrangement, and but for magnetic metals and some other magnets set the film's thinning and inner displacements and each slab's far face, which DFT holds as they are. r²SCAN+rVV10 in our DFT code (PAW, 480 eV, dipole correction) relaxed up to 6 Å on each side of the interface, and the same atoms of each slab alone, for up to three pairs of endings. The values are those of the pair with the highest work of separation less the cost of its two cuts, which is the potential's less what the bare slabs gain in DFT. Band edges are those of the unstrained bulk crystals in HSE06, plus any spin–orbit shift from r²SCAN in VASP, lined up by the atoms' potentials in each slab's middle, and followed to the interface along any field there.", "check_against_measurements": {"summary": "The valence offsets were compared with published measurements on 103 pairs, whatever face was measured, and the conduction offsets on 40, many of them derived from measured gaps. They were 0.91 and 0.93 eV off (root mean square). Half of the valence offsets were within 0.38 eV, but 19 missed by over 1 eV, and the worst by 3.9 eV. Sorted afterwards, those with a face that is said to be made neutral by a partly filled plane, or with a warning of a field, did no better than predicting no change, and those with a gap of over 6 eV were about 1.2 eV off. The work and the dipole are unchecked. About a fifth of the library was added after this comparison: most of its magnets, ordered alloys and semimetals, every crystal of over 24 atoms, and those with Pr, Nd or a noble gas.", "properties": {"valence offset": {"bar": "missed, with a mean error in a change of 0.92 eV, against a bar of 0.35 and 1.76 for predicting no change", "least_change_taken_as_resolved": "0.95 eV"}, "conduction offset": {"bar": "missed, with a mean error in a change of 0.70 eV, against a bar of 0.35 and 1.42 for predicting no change", "least_change_taken_as_resolved": "0.95 eV"}}}, "known_limit": "Our DFT code often warns that a k-mesh, which is shifted off Γ, lacks the crystal's symmetry. For 107 bulk crystals with that warning, the HSE06 gaps were within 0.1 eV of VASP's. Its effect on the slabs is untested.", "warnings": ["Only those faces of Ge₃N₄ that have small cells were tried, so it may have one of lower energy.", "Nothing tests how far the two crystals would react in time, or whether this interface could be grown. Other faces, endings or oxygen contents can give very different values."], "caution": "Some of these results are doubtful; see the notes after them.", "substrate": {"formula": "Ge3N4", "space_group": "P31c", "lattice_lengths_A": [8.207, 8.207, 5.936], "face": "(10-10)", "cells_in_the_ending": 1, "outer_planes_before_relaxing": "Ge, GeN at 0.7 Å, N₄ at 1.3 Å, Ge at 1.8 Å (the cut goes through a plane of Ge₂, and leaves it partly filled, with Ge)", "on_the_relaxed_bare_face": "each element's outermost atom lies at a depth of 0.0 Å for Ge and 0.1 Å for N", "hse06_gap_eV": 3.82, "r2scan_rvv10_gap_without_spin_orbit_coupling_eV": 2.77, "spin_orbit_coupling_included": true, "bare_ionisation_energy_eV": 6.6, "bare_electron_affinity_eV": 2.78}, "film": {"formula": "InSb", "space_group": "F-43m", "lattice_lengths_A": [6.528, 6.528, 6.528], "face": "(110)", "cells_in_the_ending": 1, "outer_planes_before_relaxing": "InSb, InSb at 2.3 Å", "on_the_relaxed_bare_face": "each element's outermost atom lies at a depth of 0.0 Å for Sb and 0.8 Å for In", "note": "The lattice lengths are the unstrained crystal's, and the bare levels the strained film's.", "hse06_gap_eV": 0.09, "r2scan_rvv10_gap_without_spin_orbit_coupling_eV": 0.09, "spin_orbit_coupling_included": true, "bare_ionisation_energy_eV": 4.7, "bare_electron_affinity_eV": 4.61}, "fit": "3 cells of InSb(110) on 2 of Ge₃N₄(10-10), with [1-1-2] along [1-210], in 97.4 Å² and 228 atoms; the film is strained by +5.0% and +2.7% in the plane and −2.3% along its normal", "values": {"valence_offset_eV": 1.43, "conduction_offset_eV": -2.31, "work_of_separation_J_per_m2": 1.39, "shortest_distance_across_A": 2.07, "interface_dipole_eV": -0.48, "alignment": "straddling (type I), with the lower conduction edge in InSb and the higher valence edge in InSb"}, "standard_errors": {}, "definitions": {"valence_offset_eV": "The film's valence edge less the substrate's.", "conduction_offset_eV": "The film's conduction edge less the substrate's.", "work_of_separation_J_per_m2": "The energy to part the interface into two relaxed slabs, with the film still strained.", "shortest_distance_across_A": "The shortest distance between an atom of the substrate and one of the film.", "interface_dipole_eV": "How far joining raises the film's levels against the substrate's, from where a common vacuum level puts them."}, "search": ["the learned potential PET-MAD, with D3's dispersion, relaxed 32 placings, and has a work of separation of 1.38 J/m² for this one", "Ge₃N₄ ends, before relaxing and in one cell of its face, in Ge, GeN at 0.7 Å, N₄ at 1.3 Å, Ge at 1.8 Å (the cut goes through a plane of Ge₂, and leaves it partly filled, with Ge)", "InSb ends, before relaxing and in one cell of its face, in InSb, InSb at 2.3 Å"], "other_endings": [], "bonding": "shortest distance across 2.07 Å (In–N, the film's atom first); contacts within 1.17 times their covalent radii and 0.7 Å of both atoms' shortest: In–N 5.1 per nm² at 2.07–2.43 Å, Sb–Ge 2.1 per nm² at 2.64–2.72 Å, In–Ge 1.0 per nm² at 2.67 Å", "structure": {"cell_A": [[0.0, 8.207, 0.0], [-11.871, 0.0, 0.0], [0.0, 0.0, 56.0]], "symbols": "Ge Ge N N N N N Ge Ge Ge Ge N N N N N N Ge Ge Ge Ge N N N N N Ge Ge Ge Ge N N N N N Ge Ge Ge Ge N N N N N N Ge Ge Ge Ge N N N N N Ge Ge Ge Ge N N N N N Ge Ge Ge Ge N N N N N N Ge Ge Ge Ge N N N N N Ge Ge Ge Ge N N N N N Ge Ge Ge Ge N N N N N N Ge Ge Ge Ge N N N N N Ge Ge Ge Ge N N N N N Ge Ge Ge Ge N N N N N N Ge Ge Ge Ge N N N N N Ge Ge Ge Ge N N N N N Ge Ge Ge Ge N N N N N N Ge Ge Ge Ge N N N N N Ge Ge In Sb In Sb In Sb In Sb In Sb In Sb In Sb In Sb In Sb In Sb In Sb In Sb In Sb In Sb In Sb In Sb In Sb In Sb In Sb In Sb In Sb In Sb In Sb In Sb In Sb In Sb In Sb In Sb In Sb In Sb", "substrate_atoms": 168, "positions_from_the_learned_potential_A": [[-0.08, 0.8, 6.67], [-3.19, 2.47, 7.36], [-4.22, 1.06, 6.81], [-1.42, 1.73, 7.3], [-3.68, 4.08, 7.02], [-5.83, 7.28, 7.25], [-2.79, 6.63, 7.64], [-4.12, 7.74, 7.91], [-1.19, 6.83, 8.47], [-1.25, 1.7, 9.21], [-3.12, 4.95, 8.48], [-1.34, 5.16, 9.2], [-2.87, 2.53, 9.31], [-4.24, 0.0, 9.68], [-1.21, 8.18, 9.72], [-5.73, 2.6, 9.72], [-4.37, 5.28, 9.86], [-0.03, 4.37, 10.2], [-4.21, 1.73, 10.26], [-4.18, 6.82, 10.84], [-1.2, 7.85, 11.49], [-5.68, 6.89, 11.91], [-2.71, 6.92, 11.92], [-0.37, 4.1, 12.02], [-4.32, 1.78, 12.09], [-1.35, 1.23, 12.41], [-0.0, 2.44, 12.7], [-0.0, 5.53, 13.12], [-2.97, 1.42, 13.29], [-2.97, 6.54, 13.71], [-4.32, 5.33, 14.0], [-1.35, 5.88, 14.32], [-3.34, 8.21, 14.39], [-5.68, 2.81, 14.49], [-2.71, 2.78, 14.5], [-4.17, 3.77, 14.96], [-1.21, 2.71, 15.57], [-1.21, 5.83, 16.15], [-2.97, 0.25, 16.17], [-1.35, 1.1, 16.44], [-2.71, 6.72, 16.74], [-4.17, 4.1, 16.76], [-1.2, 4.1, 16.76], [-5.68, 6.72, 16.78], [-4.32, 1.1, 17.08], [-0.0, 0.25, 17.34], [-4.17, 5.83, 17.37], [-4.17, 2.71, 17.95], [-1.21, 3.77, 18.56], [-5.68, 2.78, 19.01], [-2.71, 2.81, 19.03], [-0.37, 0.0, 19.13], [-4.32, 5.88, 19.2], [-1.35, 5.33, 19.52], [-0.0, 6.54, 19.81], [-0.0, 1.42, 20.23], [-2.97, 5.53, 20.39], [-2.97, 2.44, 20.82], [-4.32, 1.23, 21.11], [-1.35, 1.78, 21.43], [-3.34, 4.1, 21.5], [-5.68, 6.92, 21.59], [-2.71, 6.89, 21.61], [-4.17, 7.86, 22.05], [-1.2, 6.8, 22.67], [-1.2, 1.76, 23.24], [-2.98, 4.37, 23.29], [-1.36, 5.21, 23.62], [-2.74, 2.62, 23.78], [-4.21, 8.2, 23.83], [-1.26, 0.03, 23.77], [-5.82, 2.63, 24.25], [-4.24, 5.2, 24.34], [-11.87, 4.32, 24.55], [-4.17, 1.72, 24.4], [-4.14, 6.88, 25.13], [-1.18, 7.97, 25.55], [-5.82, 6.58, 25.9], [-2.79, 7.31, 26.32], [-0.31, 4.0, 26.32], [-4.38, 1.66, 26.22], [-1.4, 1.34, 26.41], [-11.85, 2.35, 27.03], [-3.03, 0.93, 27.25], [-6.01, 0.8, 6.67], [-9.12, 2.47, 7.36], [-10.16, 1.06, 6.81], [-7.36, 1.73, 7.3], [-9.62, 4.08, 7.02], [-11.76, 7.28, 7.25], [-8.73, 6.63, 7.64], [-10.06, 7.74, 7.91], [-7.12, 6.83, 8.47], [-7.19, 1.7, 9.21], [-9.06, 4.95, 8.48], [-7.27, 5.16, 9.2], [-8.8, 2.53, 9.31], [-10.17, 0.0, 9.68], [-7.15, 8.18, 9.72], [-11.66, 2.6, 9.72], [-10.31, 5.28, 9.86], [-5.96, 4.37, 10.2], [-10.14, 1.73, 10.26], [-10.12, 6.82, 10.84], [-7.14, 7.85, 11.49], [-11.61, 6.89, 11.91], [-8.64, 6.92, 11.92], [-6.31, 4.1, 12.02], [-10.26, 1.78, 12.09], [-7.29, 1.23, 12.41], [-5.94, 2.44, 12.7], [-5.94, 5.53, 13.12], [-8.9, 1.42, 13.29], [-8.9, 6.54, 13.71], [-10.26, 5.33, 14.0], [-7.29, 5.88, 14.32], [-9.28, 8.21, 14.39], [-11.61, 2.81, 14.49], [-8.64, 2.78, 14.5], [-10.11, 3.77, 14.96], [-7.14, 2.71, 15.57], [-7.14, 5.83, 16.15], [-8.9, 0.25, 16.17], [-7.29, 1.1, 16.44], [-8.64, 6.72, 16.74], [-10.1, 4.1, 16.76], [-7.14, 4.1, 16.76], [-11.61, 6.72, 16.78], [-10.26, 1.1, 17.08], [-5.94, 0.25, 17.34], [-10.11, 5.83, 17.37], [-10.11, 2.71, 17.95], [-7.14, 3.77, 18.56], [-11.61, 2.78, 19.01], [-8.64, 2.81, 19.03], [-6.31, 0.0, 19.13], [-10.26, 5.88, 19.2], [-7.29, 5.33, 19.52], [-5.94, 6.54, 19.81], [-5.94, 1.42, 20.23], [-8.9, 5.53, 20.39], [-8.9, 2.44, 20.82], [-10.26, 1.23, 21.11], [-7.29, 1.78, 21.43], [-9.28, 4.1, 21.5], [-11.61, 6.92, 21.59], [-8.64, 6.89, 21.61], [-10.12, 7.87, 22.08], [-7.15, 6.82, 22.65], [-7.17, 1.77, 23.27], [-8.92, 4.36, 23.31], [-7.32, 5.26, 23.63], [-8.69, 2.61, 23.85], [-10.19, 8.17, 23.87], [-7.17, 0.02, 23.79], [-11.61, 2.63, 23.85], [-10.26, 5.19, 24.24], [-6.0, 4.75, 24.84], [-10.15, 1.69, 24.47], [-10.24, 6.79, 25.15], [-7.19, 7.73, 25.53], [-11.79, 6.85, 26.12], [-8.8, 7.16, 26.21], [-6.46, 4.05, 26.49], [-10.26, 1.65, 26.33], [-7.27, 1.02, 26.6], [-6.11, 2.32, 26.22], [-9.01, 0.58, 27.2], [-6.45, 1.34, 48.54], [-3.72, 1.05, 49.33], [-6.74, 5.03, 46.93], [-7.79, 7.71, 46.87], [-6.72, 0.95, 44.64], [-3.8, 0.91, 44.64], [-6.72, 5.05, 42.38], [-7.76, 7.75, 42.38], [-6.72, 0.95, 40.13], [-3.8, 0.91, 40.13], [-6.72, 5.05, 37.88], [-7.76, 7.75, 37.88], [-6.72, 0.95, 35.62], [-3.8, 0.91, 35.62], [-6.72, 5.05, 33.37], [-7.76, 7.75, 33.37], [-6.99, 1.1, 31.1], [-4.08, 0.72, 31.43], [-6.27, 5.61, 27.95], [-8.41, 7.4, 29.42], [-10.41, 4.07, 48.54], [-7.67, 3.79, 49.33], [-10.7, 7.77, 46.93], [-11.74, 2.24, 46.87], [-10.68, 3.69, 44.64], [-7.76, 3.65, 44.64], [-10.68, 7.79, 42.38], [-11.72, 2.28, 42.38], [-10.68, 3.69, 40.13], [-7.76, 3.65, 40.13], [-10.68, 7.79, 37.88], [-11.72, 2.28, 37.88], [-10.68, 3.69, 35.62], [-7.76, 3.65, 35.62], [-10.68, 7.79, 33.37], [-11.72, 2.28, 33.37], [-10.48, 3.89, 31.19], [-7.6, 3.88, 30.89], [-1.26, 5.57, 27.3], [-11.76, 1.89, 29.61], [-2.49, 6.81, 48.54], [-11.63, 6.52, 49.33], [-2.78, 2.29, 46.93], [-3.83, 4.98, 46.87], [-2.76, 6.42, 44.64], [-11.72, 6.39, 44.64], [-2.76, 2.32, 42.38], [-3.8, 5.02, 42.38], [-2.76, 6.42, 40.13], [-11.72, 6.39, 40.13], [-2.76, 2.32, 37.88], [-3.8, 5.02, 37.88], [-2.76, 6.42, 35.62], [-11.72, 6.39, 35.62], [-2.76, 2.32, 33.37], [-3.8, 5.02, 33.37], [-2.54, 6.47, 31.24], [-11.43, 6.64, 30.83], [-2.69, 2.22, 29.58], [-3.43, 4.94, 29.0]], "relaxed_positions_A": [[-0.08, 0.8, 6.67], [-3.19, 2.47, 7.36], [-4.22, 1.06, 6.81], [-1.42, 1.73, 7.3], [-3.68, 4.08, 7.02], [-5.83, 7.28, 7.25], [-2.79, 6.63, 7.64], [-4.12, 7.74, 7.91], [-1.19, 6.83, 8.47], [-1.25, 1.7, 9.21], [-3.12, 4.95, 8.48], [-1.34, 5.16, 9.2], [-2.87, 2.53, 9.31], [-4.24, 0.0, 9.68], [-1.21, 8.18, 9.72], [-5.73, 2.6, 9.72], [-4.37, 5.28, 9.86], [-0.03, 4.37, 10.2], [-4.21, 1.73, 10.26], [-4.18, 6.82, 10.84], [-1.2, 7.85, 11.49], [-5.68, 6.89, 11.91], [-2.71, 6.92, 11.92], [-0.37, 4.1, 12.02], [-4.32, 1.78, 12.09], [-1.35, 1.23, 12.41], [-0.0, 2.44, 12.7], [-0.0, 5.53, 13.12], [-2.97, 1.42, 13.29], [-2.97, 6.54, 13.71], [-4.32, 5.33, 14.0], [-1.35, 5.88, 14.32], [-3.34, 8.21, 14.39], [-5.68, 2.81, 14.49], [-2.71, 2.78, 14.5], [-4.17, 3.77, 14.96], [-1.21, 2.71, 15.57], [-1.21, 5.83, 16.15], [-2.97, 0.25, 16.17], [-1.35, 1.1, 16.44], [-2.71, 6.72, 16.74], [-4.17, 4.1, 16.76], [-1.2, 4.1, 16.76], [-5.68, 6.72, 16.78], [-4.32, 1.1, 17.08], [-0.0, 0.25, 17.34], [-4.17, 5.83, 17.37], [-4.17, 2.71, 17.95], [-1.21, 3.77, 18.56], [-5.68, 2.78, 19.01], [-2.71, 2.81, 19.03], [-0.37, 0.0, 19.13], [-4.32, 5.88, 19.2], [-1.35, 5.33, 19.52], [-0.0, 6.54, 19.81], [-0.0, 1.42, 20.23], [-2.97, 5.53, 20.39], [-2.97, 2.44, 20.82], [-4.32, 1.23, 21.11], [-1.35, 1.78, 21.43], [-3.34, 4.1, 21.5], [-5.68, 6.92, 21.59], [-2.71, 6.89, 21.61], [-4.17, 7.86, 22.06], [-1.2, 6.79, 22.67], [-1.2, 1.76, 23.24], [-2.98, 4.37, 23.29], [-1.36, 5.22, 23.64], [-2.74, 2.62, 23.78], [-4.18, 8.2, 23.84], [-1.23, 0.02, 23.77], [-5.83, 2.63, 24.26], [-4.24, 5.21, 24.33], [-11.87, 4.32, 24.56], [-4.16, 1.72, 24.42], [-4.14, 6.88, 25.12], [-1.16, 7.98, 25.55], [-5.81, 6.59, 25.89], [-2.78, 7.29, 26.32], [-0.3, 4.01, 26.35], [-4.38, 1.63, 26.24], [-1.42, 1.33, 26.41], [-11.87, 2.34, 27.02], [-3.04, 0.89, 27.26], [-6.01, 0.8, 6.67], [-9.12, 2.47, 7.36], [-10.16, 1.06, 6.81], [-7.36, 1.73, 7.3], [-9.62, 4.08, 7.02], [-11.76, 7.28, 7.25], [-8.73, 6.63, 7.64], [-10.06, 7.74, 7.91], [-7.12, 6.83, 8.47], [-7.19, 1.7, 9.21], [-9.06, 4.95, 8.48], [-7.27, 5.16, 9.2], [-8.8, 2.53, 9.31], [-10.17, 0.0, 9.68], [-7.15, 8.18, 9.72], [-11.66, 2.6, 9.72], [-10.31, 5.28, 9.86], [-5.96, 4.37, 10.2], [-10.14, 1.73, 10.26], [-10.12, 6.82, 10.84], [-7.14, 7.85, 11.49], [-11.61, 6.89, 11.91], [-8.64, 6.92, 11.92], [-6.31, 4.1, 12.02], [-10.26, 1.78, 12.09], [-7.29, 1.23, 12.41], [-5.94, 2.44, 12.7], [-5.94, 5.53, 13.12], [-8.9, 1.42, 13.29], [-8.9, 6.54, 13.71], [-10.26, 5.33, 14.0], [-7.29, 5.88, 14.32], [-9.28, 8.21, 14.39], [-11.61, 2.81, 14.49], [-8.64, 2.78, 14.5], [-10.11, 3.77, 14.96], [-7.14, 2.71, 15.57], [-7.14, 5.83, 16.15], [-8.9, 0.25, 16.17], [-7.29, 1.1, 16.44], [-8.64, 6.72, 16.74], [-10.1, 4.1, 16.76], [-7.14, 4.1, 16.76], [-11.61, 6.72, 16.78], [-10.26, 1.1, 17.08], [-5.94, 0.25, 17.34], [-10.11, 5.83, 17.37], [-10.11, 2.71, 17.95], [-7.14, 3.77, 18.56], [-11.61, 2.78, 19.01], [-8.64, 2.81, 19.03], [-6.31, 0.0, 19.13], [-10.26, 5.88, 19.2], [-7.29, 5.33, 19.52], [-5.94, 6.54, 19.81], [-5.94, 1.42, 20.23], [-8.9, 5.53, 20.39], [-8.9, 2.44, 20.82], [-10.26, 1.23, 21.11], [-7.29, 1.78, 21.43], [-9.28, 4.1, 21.5], [-11.61, 6.92, 21.59], [-8.64, 6.89, 21.61], [-10.12, 7.87, 22.09], [-7.15, 6.82, 22.65], [-7.17, 1.77, 23.27], [-8.93, 4.36, 23.31], [-7.32, 5.26, 23.63], [-8.69, 2.61, 23.86], [-10.17, 8.16, 23.88], [-7.15, 0.02, 23.79], [-11.61, 2.62, 23.87], [-10.27, 5.19, 24.25], [-6.0, 4.74, 24.83], [-10.15, 1.68, 24.48], [-10.23, 6.78, 25.16], [-7.19, 7.73, 25.54], [-11.78, 6.85, 26.14], [-8.8, 7.15, 26.22], [-6.45, 4.06, 26.5], [-10.28, 1.62, 26.34], [-7.28, 1.02, 26.62], [-6.11, 2.32, 26.25], [-9.03, 0.56, 27.23], [-6.55, 1.5, 48.63], [-3.82, 1.21, 49.42], [-6.84, 5.19, 47.02], [-7.89, 7.87, 46.96], [-6.82, 1.11, 44.72], [-3.9, 1.07, 44.72], [-6.82, 5.21, 42.47], [-7.86, 7.91, 42.47], [-6.82, 1.11, 40.22], [-3.9, 1.07, 40.22], [-6.82, 5.21, 37.96], [-7.86, 7.91, 37.96], [-6.82, 1.11, 35.71], [-3.9, 1.07, 35.71], [-6.82, 5.21, 33.46], [-7.86, 7.91, 33.46], [-7.03, 1.15, 31.13], [-4.14, 0.8, 31.54], [-6.18, 5.65, 27.91], [-8.21, 7.34, 29.4], [-10.51, 4.23, 48.63], [-7.78, 3.95, 49.42], [-10.8, 7.92, 47.02], [-11.85, 2.4, 46.96], [-10.78, 3.85, 44.72], [-7.86, 3.81, 44.72], [-10.78, 7.95, 42.47], [-11.82, 2.44, 42.47], [-10.78, 3.85, 40.22], [-7.86, 3.81, 40.22], [-10.78, 7.95, 37.96], [-11.82, 2.44, 37.96], [-10.78, 3.85, 35.71], [-7.86, 3.81, 35.71], [-10.78, 7.95, 33.46], [-11.82, 2.44, 33.46], [-10.55, 3.96, 31.26], [-7.69, 3.98, 30.95], [-1.33, 5.57, 27.24], [-11.8, 1.89, 29.62], [-2.6, 6.97, 48.63], [-11.73, 6.68, 49.42], [-2.89, 2.45, 47.02], [-3.93, 5.14, 46.96], [-2.87, 6.58, 44.72], [-11.82, 6.54, 44.72], [-2.87, 2.48, 42.47], [-3.9, 5.18, 42.47], [-2.87, 6.58, 40.22], [-11.82, 6.54, 40.22], [-2.87, 2.48, 37.96], [-3.9, 5.18, 37.96], [-2.87, 6.58, 35.71], [-11.82, 6.54, 35.71], [-2.87, 2.48, 33.46], [-3.9, 5.18, 33.46], [-2.66, 6.53, 31.27], [-11.63, 6.76, 30.99], [-2.77, 2.18, 29.58], [-3.44, 4.95, 29.02]], "largest_force_eV_per_A": 0.03}, "notes_on_the_results": {"warnings": ["Alone, the slab of Ge₃N₄ has states deep in its gap, as a face that isn't fully reconstructed does. Its bare levels, the dipole and the work may therefore be far from a real surface's, and so may the line-up where the crystals hardly bond.", "The slab of InSb carries a field, by which its levels are put 0.13 eV higher at the interface than in its middle. The values are less sure for that.", "r²SCAN inverts InSb's bands, at least with spin–orbit coupling, so its shifts are those of its p and s levels at Γ, which were told apart once beforehand. Its edges are less sure for that.", "The joined cell has next to no gap in r²SCAN, so the offsets depend on how the states there are filled.", "The joined cell has rearranged, moving an atom of In in InSb by 3.8 Å, and another search could end elsewhere.", "The crystals have begun to react or mix, and the values include that. These atoms have lost at least half of their shortest bonds to their own crystal, and are bonded to the other: 1 In of InSb (from Sb to N)."]}, "run_times": ["structure search with the learned potential PET-MAD and D3 (228 atoms): 844 s on 16 vCPUs (AMD EPYC).", "r²SCAN+rVV10 potentials and edges of a bulk crystal in our DFT code, 2 runs (2 to 28 atoms): 5 to 26 s each on 16 vCPUs (AMD EPYC).", "HSE06 band edges of a bulk crystal in our DFT code (28 atoms): 16 s on 60 vCPUs (AMD EPYC).", "HSE06 band edges of a bulk crystal in our DFT code (2 atoms): 6 s on 16 vCPUs (AMD EPYC).", "r²SCAN+rVV10 relaxation of a slab in our DFT code, 3 runs (60 to 228 atoms): 84 to 2,085 s each on 16 vCPUs (AMD EPYC, Intel Xeon).", "r²SCAN+rVV10 single point of a slab in our DFT code (228 atoms): 461 s on 60 vCPUs (Intel Xeon).", "r²SCAN+rVV10 single point of a slab in our DFT code, 2 runs (60 to 168 atoms): 95 to 132 s each on 16 vCPUs (AMD EPYC, Intel Xeon)."]}